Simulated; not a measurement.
{"formula": "Al4GeS4", "space_group": "Pa-3", "property": "pair of antisites", "of": {"defect": "Al and Ge on each other's sites", "charge": 0}, "method": {"name": "r²SCAN supercell, relaxed in a fixed cell", "program": "dft", "known_error": "It wasn't checked against measurement; in our tests larger cells changed it by up to 0.52 eV, and may change it by more where the two atoms aren't neighbours or leave their sites."}, "notes": ["Two nearby atoms of unlike elements, from among Al and Ge, were exchanged in a supercell of 72 atoms that repeats every 11.5 Å, and all atoms were relaxed in the fixed cell.", "Only the neutral defect was calculated, though in a crystal with a gap a charged one may cost less.", "An element's sites are numbered in the order in which the structure lists them.", "The remaining notes are on the crystal's structure and ground state.", "The gap in r²SCAN is typically 20 to 30% too narrow, by our tests."], "values": {"energy_to_exchange_two_nearby_atoms_eV": 2.79}, "structure": {"cell": {"a": 11.526}, "sites": [["Al", "8c", 0.2213, 0.2213, 0.2213], ["Al", "24d", 0.0384, 0.5691, 0.7227], ["Ge", "8c", 0.0982, 0.0982, 0.0982], ["S", "8c", 0.4158, 0.4158, 0.4158], ["S", "24d", 0.0883, 0.7492, 0.159]], "relaxed_in": "r²SCAN", "starting_structure": "a guess, made by putting other elements into another crystal's structure, and relaxing or resizing it with learned potentials"}, "ground_state": {"method": "r²SCAN", "program": "dft", "energy_above_hull_meV_per_atom": 0, "magnetic_order": "none"}, "notes_on_the_results": {"notes": ["The cheapest pair is Al1–Ge (2.46 Å), whose exchange takes 2.79 eV.", "The mean distance to the atoms that were nearest to each site goes from 2.36 to 2.41 Å with Ge on Al1's site (1 Al and 3 S, which end at 2.37 to 2.54 Å) and from 2.49 to 2.55 Å with Al on Ge's site (1 Ge and 3 Al).", "The crystal's gap in r²SCAN is 3.17 eV, and the swap leaves 2.0 empty states in it, about 2.5 eV above the valence band. Its filled levels lie up to about 0.2 eV above the valence band.", "A learned potential (PET-OMat) gave DFT its first guesses, and found no other low minimum by pushing the atoms around this pair, leaving aside any in which it goes back. Also relaxed: Al2–Ge (2.50 Å), 0.05 eV higher."]}, "run_times": {"this_property": ["The learned potential PET-OMat, relaxations of a supercell with an antisite pair (72 atoms, 2 defect positions): 29 s on 16 vCPUs (AMD EPYC).", "r²SCAN relaxation in a fixed cell, 3 runs (72 atoms, 4 k-points): from 22 s to 23 s (both of those: 5 steps) on 16 vCPUs (Intel Xeon), summing to 68 s.", "r²SCAN single point, 6 runs (72 atoms): from 18 s (4 k-points, spin-polarised) to 68 s (3×3×3 k-mesh) on 16 vCPUs (Intel Xeon), summing to 3.8 min.", "r²SCAN single point, 2 runs (72 atoms): 20 s (4 k-points) and 24 s (3×3×3 k-mesh) on 4 vCPUs.", "Together these used 89 vCPU-minutes.", "Its runs, timed or not, include those on the perfect crystal."]}}